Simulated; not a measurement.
{"formula": "Tl2GdP2S7", "space_group": "C2/m", "property": "effective masses", "method": {"name": "r²SCAN+rVV10 without spin–orbit coupling or phonons, as the bare bands' conductivity masses, averaged over each edge's carriers at 300 K", "program": "The DFT code and BoltzTraP2 26.3.1", "known_error": "We have no test on magnets, whose masses depend strongly on the functional."}, "notes": ["A carrier's mass is the harmonic mean over directions.", "The distance to the next band is the least at one k-point, among the states within 0.1 eV of the edge.", "A density-of-states mass is that of one band with both spins which would hold as many carriers.", "Spin–orbit coupling on its heavy atoms can change the masses markedly.", "The moments are held in their order, which a real crystal may have lost at 300 K. Another order, even of nearly the same energy, can halve or double a heavy mass.", "Coordinates of k are in the reciprocal axes of the conventional cell.", "The remaining notes are on the crystal's structure and ground state.", "The gap in r²SCAN+rVV10 is typically 20 to 30% too narrow, by our tests.", "r²SCAN+rVV10 can choose the wrong magnetic order, or give one to a crystal that really has none."], "caution": "Some of these results are doubtful; see the notes after them.", "structure": {"cell": {"a": 20.607, "b": 6.615, "c": 9.231, "beta": 108.71}, "sites": [["Tl", "4i", 0.0122, 0, 0.2586], ["Tl", "4i", 0.3189, 0, 0.6865], ["Gd", "4i", 0.3413, 0, 0.1615], ["P", "4i", 0.1652, 0, 0.0551], ["P", "4i", 0.4504, 0, 0.5216], ["S", "4i", 0.2199, 0, 0.9042], ["S", "4i", 0.2306, 0, 0.2737], ["S", "4i", 0.4757, 0, 0.7492], ["S", "8j", 0.1003, 0.25, 0.5843], ["S", "8j", 0.1028, 0.247, 0.0166]], "relaxed_in": "r²SCAN+rVV10", "starting_structure": "a guess, made by putting other elements into another crystal's structure, and relaxing or resizing it with learned potentials"}, "values": {"electron_mass_mₑ": 1.3, "electron_masses_by_direction_mₑ": {"along b": 0.75, "at 4° from the normal to the ab plane": 1.5, "at 4° from a": 4.6}, "electron_density_of_states_mass_mₑ": 1.4, "effective_density_of_conduction_states_at_300_K_per_cm3": 4.1e+19, "conduction_bottom_at": "near k = (0.7, 0, −0.42)", "distance_to_the_next_conduction_band_of_its_spin_eV": 0.1, "distance_to_the_conduction_bottom_of_the_other_spin_eV": 0.04, "hole_mass_mₑ": 1.3, "hole_masses_by_direction_mₑ": {"along b": 0.64, "at 3° from the normal to the bc plane": 2.7, "at 3° from c": 3.0}, "hole_density_of_states_mass_mₑ": 1.8, "effective_density_of_valence_states_at_300_K_per_cm3": 6e+19, "valence_top_at": "near k = (0.31, 0.01, −0.43)", "distance_to_the_next_valence_band_of_its_spin_eV": 0.01, "distance_to_the_valence_top_of_the_other_spin_eV": 0.05}, "ground_state": {"method": "r²SCAN+rVV10", "program": "dft", "energy_above_hull_meV_per_atom": 0, "magnetic_order": "ferromagnetic", "kind_of_order_is_decided_in_this_method": false}, "notes_on_the_results": {"notes": ["HSE06 puts the conduction bottom near k = (0.37, 0, −0.43), so the electrons' masses may differ from these.", "HSE06 puts the valence top near k = (0.37, 0, −0.43), so the holes' masses may differ from these.", "The remaining notes are on the crystal's structure and ground state.", "The magnetic order is undecided, since the lowest states are too close to rank with confidence."]}, "run_times": {"this_property": ["r²SCAN+rVV10 single point with band energies, 7 runs (24 atoms, 64 k-points, spin-polarised): from 20 s (bands at 12 k-points) to 2.9 min (bands at 320 k-points) on 16 vCPUs, summing to 9.1 min.", "BoltzTraP2, band interpolation and Boltzmann transport (24 atoms, 27 bands, 490 irreducible k-points): 25 s on 4 vCPUs (AMD EPYC).", "Together these used 2.5 vCPU-hours."]}}